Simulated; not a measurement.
{"formula": "HfNb3O6", "space_group": "R-3", "property": "infrared spectrum", "method": {"name": "r²SCAN, from the harmonic vibrations at Γ and the Born charges", "program": "dft", "known_error": "In our tests of r²SCAN on 200 measured infrared and Raman lines of 41 crystals, half of the frequencies were within 1.6% and nine in ten within 7%, soft ones worst, but no intensity was compared with a measurement."}, "notes": ["By symmetry, the optical modes are 10Ag + 10Eg, seen in Raman spectra alone; and 9Au + 9Eu, seen in infrared spectra alone.", "The lines are at their harmonic, transverse frequencies. Stability away from Γ wasn't calculated. Intensities are areas, averaged over directions and for a mole of the formula as it's written. A relative one has the largest as 100, and is null where symmetry forbids the line. Brackets give the direction of the field that is absorbed. Only the main shares of the kinetic energy are given. A line with no motion named may still stretch bonds.", "The values leave out spin–orbit coupling.", "The remaining notes are on the crystal's structure and ground state.", "The gap in r²SCAN is typically 20 to 30% too narrow, by our tests."], "structure": {"cell": {"a": 8.152, "c": 14.552}, "sites": [["Hf", "6c", 0, 0, 0.2246], ["Nb", "18f", 0.0212, 0.2101, 0.4226], ["O", "18f", 0.0223, 0.2041, 0.6726], ["O", "18f", 0.0818, 0.5043, 0.8306]], "relaxed_in": "r²SCAN", "starting_structure": "a guess, made by putting other elements into another crystal's structure, and relaxing or resizing it with learned potentials"}, "values": {"infrared_active_lines": 18, "strongest_line_cm-1": 657, "its_intensity_km_per_mol": 4322, "total_intensity_km_per_mol": 11314, "highest_polar_longitudinal_frequency_cm-1": 777, "lines": [{"frequency_cm-1": 121, "symmetry": "Ag", "relative_intensity": null, "raman_active": true, "kinetic_energy": "Hf 48%, Nb 37%, O 16%"}, {"frequency_cm-1": 123, "symmetry": "Eg", "relative_intensity": null, "raman_active": true, "kinetic_energy": "Hf 72%, Nb 19%"}, {"frequency_cm-1": 133, "symmetry": "Ag", "relative_intensity": null, "raman_active": true, "kinetic_energy": "Hf 37%, O 34%, Nb 29%"}, {"frequency_cm-1": 165, "symmetry": "Eu (⊥ c)", "relative_intensity": 5, "raman_active": false, "kinetic_energy": "Hf 49%, Nb 42%"}, {"frequency_cm-1": 177, "symmetry": "Eg", "relative_intensity": null, "raman_active": true, "kinetic_energy": "Nb 78%"}, {"frequency_cm-1": 177, "symmetry": "Au (∥ c)", "relative_intensity": 1, "raman_active": false, "kinetic_energy": "Hf 52%, Nb 44%"}, {"frequency_cm-1": 229, "symmetry": "Au (∥ c)", "relative_intensity": 1, "raman_active": false, "kinetic_energy": "Nb 80%"}, {"frequency_cm-1": 230, "symmetry": "Eg", "relative_intensity": null, "raman_active": true, "kinetic_energy": "Nb 87%"}, {"frequency_cm-1": 231, "symmetry": "Ag", "relative_intensity": null, "raman_active": true, "kinetic_energy": "O 58%, Nb 40%"}, {"frequency_cm-1": 240, "symmetry": "Eu (⊥ c)", "relative_intensity": 3, "raman_active": false, "kinetic_energy": "O 78%, Nb 21%"}, {"frequency_cm-1": 259, "symmetry": "Eu (⊥ c)", "relative_intensity": 0, "raman_active": false, "kinetic_energy": "Nb 63%, O 24%"}, {"frequency_cm-1": 268, "symmetry": "Eg", "relative_intensity": null, "raman_active": true, "kinetic_energy": "Nb 49%, O 49%"}, {"frequency_cm-1": 280, "symmetry": "Au (∥ c)", "relative_intensity": 2, "raman_active": false, "kinetic_energy": "O 73%, Nb 26%"}, {"frequency_cm-1": 286, "symmetry": "Ag", "relative_intensity": null, "raman_active": true, "kinetic_energy": "Nb 80%"}, {"frequency_cm-1": 296, "symmetry": "Eg", "relative_intensity": null, "raman_active": true, "kinetic_energy": "O 59%, Nb 35%"}, {"frequency_cm-1": 306, "symmetry": "Eu (⊥ c)", "relative_intensity": 5, "raman_active": false, "kinetic_energy": "Nb 93%"}, {"frequency_cm-1": 308, "symmetry": "Au (∥ c)", "relative_intensity": 2, "raman_active": false, "kinetic_energy": "Nb 64%, O 31%"}, {"frequency_cm-1": 336, "symmetry": "Ag", "relative_intensity": null, "raman_active": true, "kinetic_energy": "Nb 64%, O 33%"}, {"frequency_cm-1": 367, "symmetry": "Au (∥ c)", "relative_intensity": 0, "raman_active": false, "kinetic_energy": "O 81%, Nb 19%", "motion": "stretches Nb–O"}, {"frequency_cm-1": 378, "symmetry": "Eu (⊥ c)", "relative_intensity": 27, "raman_active": false, "kinetic_energy": "O 88%", "motion": "stretches Hf–O and Nb–O"}, {"frequency_cm-1": 388, "symmetry": "Eg", "relative_intensity": null, "raman_active": true, "kinetic_energy": "O 93%", "motion": "stretches Hf–O"}, {"frequency_cm-1": 401, "symmetry": "Ag", "relative_intensity": null, "raman_active": true, "kinetic_energy": "O 74%, Nb 25%", "motion": "stretches Nb–O"}, {"frequency_cm-1": 411, "symmetry": "Eu (⊥ c)", "relative_intensity": 10, "raman_active": false, "kinetic_energy": "O 88%", "motion": "stretches Nb–O"}, {"frequency_cm-1": 423, "symmetry": "Ag", "relative_intensity": null, "raman_active": true, "kinetic_energy": "O 92%", "motion": "stretches Hf–O"}, {"frequency_cm-1": 426, "symmetry": "Au (∥ c)", "relative_intensity": 34, "raman_active": false, "kinetic_energy": "O 86%", "motion": "stretches Nb–O"}, {"frequency_cm-1": 433, "symmetry": "Eg", "relative_intensity": null, "raman_active": true, "kinetic_energy": "O 78%, Nb 20%", "motion": "stretches Nb–O"}, {"frequency_cm-1": 453, "symmetry": "Ag", "relative_intensity": null, "raman_active": true, "kinetic_energy": "O 87%", "motion": "stretches Nb–O"}, {"frequency_cm-1": 455, "symmetry": "Eg", "relative_intensity": null, "raman_active": true, "kinetic_energy": "O 97%", "motion": "stretches Nb–O"}, {"frequency_cm-1": 455, "symmetry": "Eu (⊥ c)", "relative_intensity": 5, "raman_active": false, "kinetic_energy": "O 95%"}, {"frequency_cm-1": 460, "symmetry": "Au (∥ c)", "relative_intensity": 1, "raman_active": false, "kinetic_energy": "O 99%", "motion": "stretches Hf–O"}, {"frequency_cm-1": 516, "symmetry": "Eu (⊥ c)", "relative_intensity": 27, "raman_active": false, "kinetic_energy": "O 97%", "motion": "stretches Nb–O"}, {"frequency_cm-1": 530, "symmetry": "Ag", "relative_intensity": null, "raman_active": true, "kinetic_energy": "O 94%", "motion": "stretches Nb–O"}, {"frequency_cm-1": 541, "symmetry": "Eg", "relative_intensity": null, "raman_active": true, "kinetic_energy": "O 97%", "motion": "stretches Nb–O"}, {"frequency_cm-1": 545, "symmetry": "Au (∥ c)", "relative_intensity": 36, "raman_active": false, "kinetic_energy": "O 97%", "motion": "stretches Nb–O"}, {"frequency_cm-1": 655, "symmetry": "Eg", "relative_intensity": null, "raman_active": true, "kinetic_energy": "O 97%", "motion": "stretches Nb–O and Hf–O"}, {"frequency_cm-1": 657, "symmetry": "Eu (⊥ c)", "relative_intensity": 100, "raman_active": false, "kinetic_energy": "O 97%", "motion": "stretches Hf–O and Nb–O"}, {"frequency_cm-1": 767, "symmetry": "Au (∥ c)", "relative_intensity": 2, "raman_active": false, "kinetic_energy": "O 98%", "motion": "stretches Nb–O and Hf–O"}, {"frequency_cm-1": 789, "symmetry": "Ag", "relative_intensity": null, "raman_active": true, "kinetic_energy": "O 98%", "motion": "stretches Nb–O and Hf–O"}]}, "ground_state": {"method": "r²SCAN", "program": "dft", "energy_above_hull_meV_per_atom": 0, "magnetic_order": "none"}, "notes_on_the_results": {"notes": ["The Born charges, as means over directions and each element's atoms, are 5.92 for Hf, 2.94 for Nb and −2.45 for O."]}, "run_times": {"this_property": ["r²SCAN DFPT Γ-point phonons, permittivity and Born charges with their ground state (20 atoms, 80 k-points, 80-point k-mesh for the density and further k-points of its own for the field's response): 96 s on 16 vCPUs (AMD EPYC)."]}}